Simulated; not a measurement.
{"reaction": "Pt(acac)2 + (CH3)2NNH2 → Pt(CH3N(CH3)NH)(acac) + Hacac", "what": "Protolysis in the gas: the CH3N(CH3)NH of (CH3)2NNH2 takes the place of acac on Pt, and that leaves with its H.", "abbreviations": {"Hacac": "acetylacetone (enol), C5H8O2", "acac": "acetylacetonate, C5H7O2"}, "about": "One reaction of two uncharged molecules in the gas. The first is a precursor for atomic layer or chemical vapour deposition, a fragment of one or the product of its earlier exchanges, and the other a co-reactant, etchant, by-product or radical that it may meet. Such reactions run where doses overlap, and are only analogues of those on a surface. The reaction was listed by rule, so the same pair may react faster in another way, and its molecules may never have been made. Each is taken as a monomer, though some, such as BH3 and many of Al's, dimerise. Formulas show which atoms are joined, and no multiple bonds.", "method": {"program": "PySCF 2.15.1, in Gaussian basis sets with density fitting. Elements beyond Kr have scalar-relativistic core potentials, and lighter ones no relativity.", "search": "The learned potential OrbMol-v2 searched each molecule's shapes, conformers and spins. It sought the path from random guesses with the bonds half made, and by drawing the free molecules together, and followed each saddle down on both sides. Isomers of one complex are taken to interconvert freely.", "structures": "The lowest few forms of each molecule and the lowest path's saddles were relaxed in ωB97X-D3(BJ), in def2-TZVP with def2-SVP on C and H. So were that path's intermediates, and the reactants' complex and the deepest one where the potential binds them by over 34 kJ/mol, in one whole spin. That functional also gave the harmonic vibrations (by finite differences), the dipoles, the Mayer bond orders and the Hirshfeld charges, whose free atoms are spherical, spin-restricted Hartree–Fock ones.", "energies": "Single points on those structures in def2-TZVPD, with no counterpoise correction. ωB97M-V is the main method, and each molecule has the spin that is lowest in it. Open shells are unrestricted, and so is a singlet saddle, pair's complex or molecule with a partly filled d shell, where ωB97X-D3(BJ) finds that lower. Those states were tested for stability only in that functional, from which the others start. The d⁰ molecules of Cr, Ru and Os were tested too, unless a doubt says otherwise, but are taken as open shells only where all four functionals prefer that by 8 kJ/mol or more, since exact exchange favours it. Other singlet molecules are restricted and untested. r²SCAN has no exact exchange, and usually puts barriers too low. Spin–orbit coupling is left out, but for the levels of free O, OH and halogen atoms, which are from separate first-order PBE0 runs in our DFT code.", "thermal_terms": "Ideal gases at 1 bar, of rigid rotors with unscaled harmonic vibrations, each in one conformer. The entropy of modes under about 100 cm⁻¹ is damped by Grimme's formula. All the methods share these terms.", "rates": "Transition-state theory from the free reactants over each saddle, with Eckart's tunnelling. That is in series with their meeting, as hard spheres 5 Å across, and with the products' parting, by detailed balance with such a meeting (or for a single product, with its falling apart at kT/h). They're forward rates, in the limit of high pressure, with any complex in a steady state. An error of 10 kJ/mol changes one eightfold at 300 °C. The shared entropies' error can be tenfold too, and isn't in the spread."}, "known_errors": ["Against measurements on small molecules, ωB97M-V missed three of our five marks. Its reaction enthalpies are off by 7 kJ/mol on average (8%) in 27 cases with no transition metal, which passed, and by 20 (24%) in 14 with one, which missed. Its 16 rates of abstraction are off threefold on average, which passed. Its 12 other rates are off twentyfold, and their changes between like cases by 106%, which missed. The worst are its only two of transition metals: Ti(NMe2)4 with NH3 is ten million times too slow, for no known reason, and Fe(CO)4 with H2, which changes spin, 20,000 times too fast. Its 20 activation energies are off by 7 kJ/mol (42%), which missed. In that order CCSD(T), which lacks that Ti case, is off by 6%, 16%, elevenfold, eightfold and 21%. Four more cases have no calculated rate. Nearly all the rates are of silanes and germanes, and none is of Mo, W, Ru, Rh or Ir, nor of an exchange between centres, a silylation, an addition to an oxo or a transfer of O.", "In 47 random cases with a rate, most of them small, a separate search from other random starts gave one over ten times higher in 1 (2%), by 300,000 times, and over ten times lower in 2.", "DFT refines only the potential's lowest saddle for a stage, unless that fails. "], "molecules": {"Pt(acac)2": {"spin": "singlet", "reacting_bonds": ["Pt–O 1.99 Å, order 0.60; summed over that group's 2 donor atoms, 1.21"], "charges_e": ["Pt +0.34"], "dipole_D": 0.0, "symmetry_number": 4}, "(CH3)2NNH2": {"spin": "singlet", "reacting_bonds": ["H–N 1.01 Å, order 0.99"], "dipole_D": 1.7, "symmetry_number": 1}, "Pt(CH3N(CH3)NH)(acac)": {"spin": "singlet", "reacting_bonds": ["Pt–N 2.00 Å, order 0.69; summed over that group's 2 donor atoms, 1.51"], "charges_e": ["Pt +0.24"], "dipole_D": 2.89, "symmetry_number": 1}, "Hacac": {"spin": "singlet", "reacting_bonds": ["H–O 1.01 Å, order 0.86"], "dipole_D": 3.23, "symmetry_number": 1}}, "reaction_enthalpy_at_298_K_kJ_mol": {"ωB97M-V": 55.5, "PW6B95-D3(BJ)": 53.6, "PBE0-D3(BJ)": 51.7, "r²SCAN-D4": 56.4, "range": "4.7 kJ/mol, 9% of their mean size", "signs": "agree"}, "of_which_zero_point_kJ_mol": -1.2, "reaction_entropy_at_298_K_J_mol_K": 24.9, "ωB97M-V_reaction_free_energy_at_1_bar_kJ_mol": {"100 °C": 46.2, "200 °C": 43.5, "300 °C": 40.8, "400 °C": 38.1}, "paths": [{"whole_spin": "singlet", "tries": 160, "path": "The lowest found. A lower one may exist.", "stages": [{"saddle_between": "the reactants' complex and the products' complex, by descents on the potential, whose saddle is like this one", "imaginary_mode_cm-1": "142i", "enthalpy_over_the_free_reactants_at_298_K_kJ_mol": {"ωB97M-V": 87.8, "PBE0-D3(BJ)": 83.6, "r²SCAN-D4": 75.1, "range": "12.7 kJ/mol, 15% of their mean size", "signs": "agree"}, "of_which_zero_point_kJ_mol": 0.3, "entropy_at_298_K_J_mol_K": -175.1, "parting": ["Pt–O 2.03 Å, order 0.46", "H–N 2.09 Å, order 0.05"], "forming": ["Pt–N 2.00 Å, order 0.87; summed over that group's 2 donor atoms, 0.93", "H–O 0.99 Å, order 0.82"], "other_bonds_between_the_two": ["Pt–H 2.18 Å, order 0.18"], "charge_on_the_first_reactants_atoms_e": 0.15, "structure_Å": "Pt 0.00 0.00 0.00; C 1.86 0.46 3.90; H 2.88 0.72 4.23; H 1.20 1.33 3.96; H 1.48 -0.32 4.57; C 1.86 -0.09 2.49; O 0.96 0.38 1.75; C 2.89 -1.05 2.20; H 3.53 -1.26 3.06; C 3.29 -1.66 1.04; C 4.53 -2.50 1.00; H 5.20 -2.12 0.21; H 5.06 -2.51 1.96; H 4.26 -3.53 0.72; O 2.71 -1.61 -0.14; C -0.07 4.03 -1.59; H -0.48 4.53 -0.71; H -0.52 4.45 -2.50; H 1.02 4.22 -1.60; C -0.30 2.54 -1.46; O 0.19 2.01 -0.42; C -1.03 1.87 -2.47; H -1.39 2.47 -3.30; C -1.34 0.50 -2.51; C -2.13 -0.05 -3.67; H -3.04 -0.53 -3.29; H -1.53 -0.83 -4.18; H -2.40 0.73 -4.40; O -1.02 -0.39 -1.65; C -1.47 -3.71 1.15; H -1.66 -4.01 0.10; H -2.35 -4.00 1.75; H -0.58 -4.26 1.51; N -1.30 -2.27 1.22; C -1.09 -1.85 2.59; H -0.15 -2.28 3.02; H -1.04 -0.76 2.65; H -1.94 -2.19 3.20; N -0.11 -1.94 0.45; H -0.30 -2.39 -0.45; H 1.79 -1.24 -0.08"}], "lowest_complexes_found": [{"what": "the reactants' complex", "enthalpy_over_the_free_reactants_at_298_K_kJ_mol": {"ωB97M-V": -29.1, "PBE0-D3(BJ)": -28.7, "r²SCAN-D4": -28.6, "range": "0.5 kJ/mol, 2% of their mean size", "signs": "agree"}, "entropy_at_298_K_J_mol_K": -147.5, "parting": ["Pt–O 1.99 Å, order 0.59; summed over that group's 2 donor atoms, 1.20", "H–N 1.02 Å, order 0.99"], "forming": ["Pt–N 4.32 Å, order 0.00", "H–O 2.18 Å, order 0.00"], "charge_on_the_first_reactants_atoms_e": 0.05}]}], "rates": {"°C": [100, 200, 300, 400], "log10_rate_constant_cm3_per_molecule_and_s": {"ωB97M-V": [-28.0, -25.3, -23.5, -22.3], "PBE0-D3(BJ)": [-27.4, -24.8, -23.1, -21.9], "r²SCAN-D4": [-26.2, -23.9, -22.4, -21.3], "range": [1.8, 1.4, 1.1, 1.0]}, "ωB97M-V_log10_chance_per_collision": [-18.5, -15.8, -14.1, -12.9], "ωB97M-V_limited_at_300_°C_by": "a saddle", "ωB97M-V_tunnelling_factor_at_the_highest_saddle": [1.0, 1.0, 1.0, 1.0]}, "doubts": ["Some of these results are doubtful; see the notes after them."], "notes_on_the_results": {"doubts": ["The singlet saddle didn't converge in PW6B95-D3(BJ).", "A complex didn't converge in PW6B95-D3(BJ).", "On the potential the singlet saddle's descent towards the products stops in a strained form, about 22 kJ/mol over them. The way between the two wasn't sought, so the barrier may be higher."]}, "run_times": ["search over shapes, conformers and spins, with the learned potential OrbMol-v2, 2 runs (26 to 29 atoms): 132 to 145 s each on 16 vCPUs (AMD EPYC).", "ωB97X-D3(BJ) relaxations and vibrations, and single points in four functionals, in PySCF, 2 runs (26 to 29 atoms): 2,206 to 3,255 s each on 16 vCPUs (AMD EPYC).", "search over shapes, conformers and spins, with the learned potential OrbMol-v2, 2 runs (12 to 15 atoms): 20 to 67 s each on 4 vCPUs (AMD EPYC, Intel Xeon).", "ωB97X-D3(BJ) relaxations and vibrations, and single points in four functionals, in PySCF (12 atoms): 291 s on 4 vCPUs (AMD EPYC).", "ωB97X-D3(BJ) relaxations and vibrations, and single points in four functionals, in PySCF (15 atoms): 399 s on 8 vCPUs (AMD EPYC).", "search for a reaction's path, with the learned potential OrbMol-v2, 2 runs (41 atoms): 3,291 to 3,816 s each on 16 vCPUs (AMD EPYC).", "ωB97X-D3(BJ) saddle search and vibrations, and single points in four functionals, in PySCF (41 atoms): 27,559 s on 32 vCPUs (Intel Xeon).", "ωB97X-D3(BJ) relaxation of a complex, its vibrations, and single points in four functionals, in PySCF (41 atoms): 44,598 s on 32 vCPUs (Intel Xeon)."]}